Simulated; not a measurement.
{"formula": "YTiO3Br", "space_group": "C2/m", "property": "Bader charges", "method": {"name": "r²SCAN, with Bader's analysis of the density", "program": "our DFT code", "known_error": "In our tests on over 100 crystals, our DFT code's and VASP's mean charges of an element differed by 0.01 e in the median, and by about 0.3 e at most, in perchlorates, where our DFT code's match a calculation with all the electrons."}, "notes": ["A Bader charge is not an oxidation state: in a salt it's usually smaller, and in an alloy it also counts how the atoms share the space.", "Our own script averages the atoms' charges, and gives any maximum of the density on a bond between two like atoms of a non-metal or metalloid to those atoms.", "The remaining notes are on the crystal's structure and ground state.", "In a wide-gap oxide of Ti, V, Nb, Ta, Mo or W, the gap in r²SCAN is typically 0 to 15% below the measured edge of absorption, by our tests."], "structure": {"cell": {"a": 9.83, "b": 3.91, "c": 10.25, "beta": 106.34}, "sites": [["Y", "4i", 0.2236, 0, 0.2183], ["Ti", "4i", 0.3803, 0, 0.5658], ["O", "4i", 0.1691, 0, 0.4387], ["O", "4i", 0.3447, 0, 0.7348], ["O", "4i", 0.4241, 0, 0.381], ["Br", "4i", 0.109, 0, 0.9]], "relaxed_in": "r²SCAN", "starting_structure": "a guess, made by putting other elements into another crystal's structure, and relaxing or resizing it with learned potentials"}, "values": {"mean_charges_e": {"Y": 2.22, "Ti": 2.34, "O": -1.27, "Br": -0.75}, "mean_basin_volumes_Å3": {"Y": 13.3, "Ti": 7.1, "O": 13.9, "Br": 32.4}}, "ground_state": {"method": "r²SCAN", "program": "our DFT code", "energy_above_hull_meV_per_atom": 0, "magnetic_order": "none"}, "run_times": {"this_property": ["Our DFT code, r²SCAN single point with Bader charges (12 atoms, 200 k-points): 28 s on 4 vCPUs (Intel Xeon)."]}}